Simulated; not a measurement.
{"material": "I4₁md NbP(001) on P2₁/m Zn₃Mo₂O₉(001)", "family": "metals on semiconductors and insulators", "design": {"substrate": "Zn3Mo2O9", "film": "NbP", "fit": 1}, "method": "One abrupt interface between two stoichiometric slabs in vacuum, at 0 K, with the film strained to the substrate. The bulk runs that line the slabs up are on that build too, but HSE06's edges are from an earlier one, and keep the places that they have there against the middle of r²SCAN+rVV10's gap. Indices are on the axes of each space group's standard setting. Each crystal was relaxed beforehand in r²SCAN+rVV10 in VASP. The learned potential PET-MAD ranked its faces and endings, and with D3 chose the arrangement, and but for magnetic metals and some other magnets set the film's thinning and inner displacements and each slab's far face, which DFT holds as they are. On earlier builds of our DFT code (PAW, 480 eV, dipole correction), r²SCAN+rVV10 first relaxed up to 6 Å on each side of the interface, and the same atoms of each slab alone, for up to three pairs of endings. The reported pair is the one that then had the highest work of separation less the cost of its two cuts, which is the potential's less what the bare slabs gain in DFT. The (001) of NbP is cut with its metal outermost. Wherever its bare slab's outer plane isn't yet wholly of P, the method starts that slab again with its outer bilayer slid and turned over, so that each Nb lies over an atom of P in the next bilayer, and each P over one of Nb. The film is then joined to the substrate again. PET-MAD, with D3, tries 48 placings of the two relaxed slabs as rigid bodies, and r²SCAN+rVV10 relaxes the best. That cell ends 1.09 J/m² above the first, so the first is reported. In the reported joined cell, NbP's outer plane is still wholly of Nb. The other bare slab is the search's own, and may not be its lowest. Band edges are those of the unstrained bulk crystals in HSE06, plus any spin–orbit shift, lined up by the atoms' potentials in each slab's middle, and followed to the interface along any field there. The spin–orbit shifts of Zn₃Mo₂O₉ are from r²SCAN in VASP.", "check_against_measurements": {"summary": "The barriers were compared with published measurements on 249 pairs, whatever face was measured and with a pair's two barriers related by its measured gap, and were 0.45 eV off for electrons and 0.53 for holes (root mean square), with the largest misses on wide gaps. Their differences between two substrates under one metal beat predicting none, though for electrons only narrowly without the gaps of over 5 eV, but those between two metals on one substrate didn't: they were 0.44 eV off against 0.38, though 70% of those measured at 0.2 eV or more had the right sign. The works were compared with those of 62 pairs, mostly from liquid drops on ceramics or glass and then raised by 28% (the median by which the solid metals' calculated surface energies exceed their liquids' measured surface tensions), and were 0.76 J/m² too high on average, most of all on nitrides, SiC and diamond, and their differences were worse than predicting none (1.04 against 0.54 J/m²). The dipole is unchecked. Where two metals' barriers were calculated to differ by 0.65 eV or more, the measured difference was typically a third of that, so a ranking of metals is the calculation's, and may not hold in real contacts. The 25 electron barriers that were calculated at 0.6 eV or less, with 1.5 eV or more for holes, were 0.5 eV too low on average. About a fifth of the library was added after this comparison: most of its magnets, ordered alloys and semimetals, every crystal of over 24 atoms, and those with Pr, Nd or a noble gas. Eleven electron barriers with those metals, seven of them Cr's, were then 0.77 eV off, or 0.43 without Cr on BN, which was 2.2 eV too low. Three more were stopped unfinished.", "properties": {"electron barrier": {"bar": "missed, with an error in a change of substrate of 0.63 eV, against a bar of 0.40 and 1.31 for predicting no change", "least_change_taken_as_resolved": "0.65 eV"}, "hole barrier": {"bar": "missed, with an error in a change of substrate of 0.80 eV, against a bar of 0.40 and 1.71 for predicting no change", "least_change_taken_as_resolved": "0.8 eV"}}, "failed": {"a barrier's change between two metals on one substrate": "an error of 0.44 eV, against a bar of 0.40 and 0.38 for predicting no change", "work of separation": "an error in a change of 1.04 J/m², against a bar of 0.45 and 0.54 for predicting no change"}}, "known_limit": "Against measurements of liquid metals on crystals with a gap, this method's works of separation did worse than predicting no change. They are those of ideal, clean faces, and can be many times the measured ones, above all on diamond, SiC and nitrides.", "warnings": ["Only those faces of Zn₃Mo₂O₉ that have small cells were tried, so it may have one of lower energy.", "Nothing tests how far the two crystals would react in time, or whether this interface could be grown. Other faces, endings or oxygen contents can give very different values."], "caution": "Some of these results are doubtful; see the notes after them.", "substrate": {"formula": "Zn3Mo2O9", "space_group": "P2_1/m", "lattice_lengths_A": [7.721, 7.091, 8.348], "face": "(001)", "cells_in_the_ending": 1, "outer_planes_before_relaxing": "O, Zn₂O₄ at 0.4 Å, Mo₂O at 0.9 Å, O₂ at 2.4 Å", "on_the_relaxed_bare_face": "each element's outermost atom lies at a depth of 0.0 Å for O, 0.5 Å for Zn and 0.8 Å for Mo", "hse06_gap_eV": 4.4, "r2scan_rvv10_gap_without_spin_orbit_coupling_eV": 3.19, "spin_orbit_coupling_included": true, "bare_ionisation_energy_eV": 7.57, "bare_electron_affinity_eV": 3.17}, "film": {"formula": "NbP", "space_group": "I4_1md", "lattice_lengths_A": [3.334, 3.334, 11.399], "face": "(001)", "cells_in_the_ending": 1, "outer_planes_before_relaxing": "Nb, P at 0.9 Å, Nb at 2.8 Å", "on_the_relaxed_bare_face": "each element's outermost atom lies at a depth of 0.0 Å for P and 0.9 Å for Nb", "note": "The lattice lengths are the unstrained crystal's, and the bare levels the strained film's.", "bare_work_function_eV": 4.61}, "fit": "5 cells of NbP(001) on 1 of Zn₃Mo₂O₉(001), with [120] along [010], in 54.8 Å² and 134 atoms; the film is strained by +3.6% and −4.9% in the plane and +0.9% along its normal", "values": {"electron_barrier_eV": 1.33, "hole_barrier_eV": 3.07, "work_of_separation_J_per_m2": 1.69, "shortest_distance_across_A": 1.97, "interface_dipole_eV": 0.11}, "standard_errors": {}, "definitions": {"electron_barrier_eV": "The substrate's conduction edge less the Fermi level.", "hole_barrier_eV": "The Fermi level less the substrate's valence edge.", "work_of_separation_J_per_m2": "The energy to part the interface into two relaxed slabs, with the film still strained.", "shortest_distance_across_A": "The shortest distance between an atom of the substrate and one of the film.", "interface_dipole_eV": "How far joining raises the film's levels against the substrate's, from where a common vacuum level puts them."}, "search": ["the learned potential PET-MAD, with D3's dispersion, relaxed 30 placings of 3 pairs of endings, and has a work of separation of 2.87 J/m² for this one, against its own bare slabs", "Zn₃Mo₂O₉ ends, before relaxing and in one cell of its face, in O, Zn₂O₄ at 0.4 Å, Mo₂O at 0.9 Å, O₂ at 2.4 Å", "NbP ends, before relaxing and in one cell of its face, in Nb, P at 0.9 Å, Nb at 2.8 Å"], "other_endings": ["ranked 0.47 J/m² behind, before the first pair was started again, was the pair with Zn₃Mo₂O₉ ending in O₂, Mo₂O at 1.9 Å, Zn₂O₄ at 2.4 Å, O at 2.8 Å (the cut goes through a plane of O₃, and leaves it partly filled, with O₂)", "ranked 0.87 J/m² behind, before the first pair was started again, was the pair with Zn₃Mo₂O₉ ending in Zn₂O₂, O at 1.2 Å, Zn₂O₄ at 1.6 Å, Mo₂O at 2.1 Å", "only the first pair of endings was started again, so the others' values aren't given"], "bonding": "shortest distance across 1.97 Å (Nb–O, the film's atom first); contacts within 1.17 times their covalent radii and 0.7 Å of both atoms' shortest: Nb–O 20.1 per nm² at 1.97–2.33 Å, Nb–Zn 1.8 per nm² at 2.73 Å", "structure": {"cell_A": [[7.091, 0.0, 0.0], [0.0, 7.721, 0.0], [0.0, 0.0, 48.0]], "symbols": "O Zn Zn O O O O Zn O O Zn O Mo Mo O O O O Mo Mo O Zn O O Zn O O O O Zn Zn O O O O Zn O O Zn O Mo Mo O O O O Mo Mo O Zn O O Zn O O O O Zn Zn O O O O Zn O O Zn O Mo Mo O O O O Mo Mo O Zn O O Zn O O O P Nb P Nb P Nb P Nb P Nb P Nb P Nb P Nb P Nb P Nb P Nb P Nb P Nb P Nb P Nb P Nb P Nb P Nb P Nb P Nb P Nb P Nb P Nb P Nb P Nb", "substrate_atoms": 84, "positions_from_the_learned_potential_A": [[5.32, 3.38, 6.61], [3.54, 3.96, 6.77], [7.09, 3.96, 6.77], [1.77, 4.56, 6.69], [5.31, 0.16, 7.74], [0.33, 2.29, 8.04], [3.21, 2.29, 8.04], [5.32, 2.07, 8.04], [6.76, 5.46, 8.25], [3.87, 5.46, 8.25], [1.77, 5.65, 8.29], [1.77, 7.57, 8.45], [5.32, 6.41, 8.68], [1.77, 1.56, 8.78], [5.32, 2.2, 10.01], [1.77, 5.05, 10.17], [5.32, 6.8, 10.39], [1.77, 1.8, 10.52], [5.32, 2.43, 11.74], [1.77, 5.43, 11.88], [5.32, 4.16, 12.04], [5.32, 6.09, 12.21], [0.34, 6.39, 12.32], [3.21, 6.39, 12.32], [1.77, 1.99, 12.45], [6.75, 1.67, 12.49], [3.89, 1.67, 12.49], [1.77, 3.92, 12.79], [5.32, 7.02, 13.92], [3.55, 0.07, 13.97], [0.0, 0.07, 13.97], [1.77, 0.83, 14.01], [5.32, 3.94, 15.15], [0.34, 6.18, 15.45], [3.2, 6.18, 15.45], [5.32, 5.86, 15.49], [6.75, 1.47, 15.61], [3.89, 1.47, 15.61], [1.77, 1.77, 15.72], [1.77, 3.69, 15.9], [5.32, 2.43, 16.05], [1.77, 5.43, 16.19], [5.32, 6.0, 17.43], [1.77, 1.16, 17.58], [5.32, 2.8, 17.77], [1.77, 5.68, 17.93], [5.32, 6.25, 19.16], [1.77, 1.53, 19.3], [5.32, 0.27, 19.46], [5.32, 2.19, 19.63], [0.34, 2.49, 19.74], [3.21, 2.49, 19.74], [1.77, 5.82, 19.87], [6.75, 5.5, 19.9], [3.89, 5.5, 19.9], [1.77, 0.02, 20.21], [5.32, 3.13, 21.34], [3.55, 3.89, 21.39], [0.0, 3.89, 21.39], [1.77, 4.66, 21.43], [5.32, 0.04, 22.56], [0.48, 2.16, 22.77], [3.34, 2.21, 22.91], [5.42, 1.96, 22.88], [6.68, 5.33, 23.12], [3.83, 5.26, 23.06], [1.72, 5.49, 23.19], [1.92, 7.41, 23.32], [5.23, 6.27, 23.48], [1.89, 1.42, 23.56], [5.78, 2.58, 24.72], [1.42, 4.77, 25.0], [5.06, 6.74, 25.18], [1.88, 1.65, 25.32], [5.99, 2.93, 26.41], [0.89, 4.59, 26.66], [5.94, 4.84, 26.9], [4.35, 6.82, 26.95], [0.63, 6.36, 27.54], [2.98, 5.43, 27.48], [2.78, 1.27, 26.97], [6.6, 1.49, 27.48], [4.34, 2.68, 27.54], [1.9, 3.16, 27.52], [5.63, 3.22, 41.39], [4.92, 0.9, 40.45], [7.05, 3.99, 38.54], [6.34, 1.68, 37.55], [6.34, 5.54, 35.65], [5.63, 3.22, 34.68], [4.9, 4.76, 32.8], [4.21, 2.44, 31.82], [5.62, 3.3, 29.93], [4.98, 0.95, 28.91], [7.05, 0.13, 41.39], [6.34, 5.53, 40.45], [1.38, 0.9, 38.54], [0.67, 6.31, 37.55], [0.67, 2.45, 35.65], [7.05, 0.13, 34.68], [6.33, 1.67, 32.79], [5.62, 7.08, 31.84], [7.05, 0.11, 29.95], [6.37, 5.58, 28.93], [2.8, 1.67, 41.39], [2.09, 7.08, 40.45], [4.21, 2.45, 38.54], [3.51, 0.13, 37.55], [3.5, 3.99, 35.65], [2.79, 1.67, 34.68], [2.09, 3.22, 32.79], [1.38, 0.89, 31.84], [2.79, 1.58, 29.92], [2.08, 7.0, 28.91], [4.21, 6.3, 41.39], [3.51, 3.99, 40.45], [5.63, 7.08, 38.54], [4.92, 4.76, 37.55], [4.92, 0.9, 35.65], [4.21, 6.31, 34.68], [3.5, 0.13, 32.8], [2.8, 5.55, 31.82], [4.25, 6.35, 29.9], [3.43, 4.02, 28.86], [1.38, 4.76, 41.39], [0.67, 2.44, 40.45], [2.8, 5.54, 38.54], [2.09, 3.22, 37.55], [2.09, 7.08, 35.65], [1.38, 4.76, 34.68], [0.67, 6.3, 32.8], [7.03, 3.98, 31.85], [1.34, 4.74, 29.99], [0.65, 2.41, 29.01]], "relaxed_positions_A": [[5.32, 3.38, 6.61], [3.54, 3.96, 6.77], [7.09, 3.96, 6.77], [1.77, 4.56, 6.69], [5.31, 0.16, 7.74], [0.33, 2.29, 8.04], [3.21, 2.29, 8.04], [5.32, 2.07, 8.04], [6.76, 5.46, 8.25], [3.87, 5.46, 8.25], [1.77, 5.65, 8.29], [1.77, 7.57, 8.45], [5.32, 6.41, 8.68], [1.77, 1.56, 8.78], [5.32, 2.2, 10.01], [1.77, 5.05, 10.17], [5.32, 6.8, 10.39], [1.77, 1.8, 10.52], [5.32, 2.43, 11.74], [1.77, 5.43, 11.88], [5.32, 4.16, 12.04], [5.32, 6.09, 12.21], [0.34, 6.39, 12.32], [3.21, 6.39, 12.32], [1.77, 1.99, 12.45], [6.75, 1.67, 12.49], [3.89, 1.67, 12.49], [1.77, 3.92, 12.79], [5.32, 7.02, 13.92], [3.55, 0.07, 13.97], [0.0, 0.07, 13.97], [1.77, 0.83, 14.01], [5.32, 3.94, 15.15], [0.34, 6.18, 15.45], [3.2, 6.18, 15.45], [5.32, 5.86, 15.49], [6.75, 1.47, 15.61], [3.89, 1.47, 15.61], [1.77, 1.77, 15.72], [1.77, 3.69, 15.9], [5.32, 2.43, 16.05], [1.77, 5.43, 16.19], [5.32, 6.0, 17.43], [1.77, 1.16, 17.58], [5.32, 2.8, 17.77], [1.77, 5.68, 17.93], [5.32, 6.25, 19.16], [1.77, 1.53, 19.3], [5.32, 0.27, 19.46], [5.32, 2.19, 19.63], [0.34, 2.49, 19.74], [3.21, 2.49, 19.74], [1.77, 5.82, 19.87], [6.75, 5.5, 19.9], [3.89, 5.5, 19.9], [1.77, 0.02, 20.21], [5.32, 3.13, 21.34], [3.55, 3.89, 21.39], [0.0, 3.89, 21.39], [1.77, 4.66, 21.43], [5.32, 0.04, 22.56], [0.44, 2.19, 22.79], [3.3, 2.22, 22.87], [5.39, 1.96, 22.9], [6.69, 5.31, 23.07], [3.84, 5.27, 23.03], [1.73, 5.5, 23.21], [1.87, 7.43, 23.25], [5.25, 6.26, 23.47], [1.86, 1.44, 23.55], [5.65, 2.4, 24.78], [1.52, 4.71, 24.96], [5.14, 6.69, 25.18], [1.87, 1.62, 25.31], [5.96, 2.9, 26.43], [0.81, 4.52, 26.57], [5.92, 4.79, 27.0], [4.5, 6.8, 27.0], [0.69, 6.22, 27.55], [3.15, 5.46, 27.56], [2.76, 1.26, 27.01], [6.65, 1.52, 27.5], [4.32, 2.65, 27.52], [1.89, 3.2, 27.52], [5.68, 3.19, 41.48], [4.97, 0.88, 40.54], [7.1, 3.97, 38.63], [6.39, 1.65, 37.65], [6.39, 5.51, 35.74], [5.68, 3.2, 34.77], [4.95, 4.74, 32.89], [4.26, 2.42, 31.87], [5.66, 3.32, 29.98], [5.02, 0.93, 28.93], [7.1, 0.1, 41.48], [6.39, 5.51, 40.54], [1.43, 0.88, 38.63], [0.72, 6.28, 37.65], [0.72, 2.42, 35.74], [7.1, 0.11, 34.77], [6.38, 1.65, 32.88], [5.68, 7.05, 31.9], [7.11, 0.09, 29.99], [6.44, 5.56, 28.99], [2.84, 1.65, 41.48], [2.14, 7.05, 40.54], [4.26, 2.42, 38.63], [3.55, 0.11, 37.65], [3.55, 3.97, 35.74], [2.84, 1.65, 34.77], [2.15, 3.19, 32.88], [1.43, 0.88, 31.9], [2.84, 1.52, 29.96], [2.15, 6.95, 28.91], [4.26, 6.28, 41.48], [3.56, 3.97, 40.54], [5.68, 7.06, 38.63], [4.97, 4.74, 37.65], [4.97, 0.88, 35.74], [4.26, 6.28, 34.77], [3.56, 0.11, 32.88], [2.85, 5.53, 31.89], [4.31, 6.35, 29.98], [3.47, 4.03, 28.86], [1.43, 4.74, 41.48], [0.72, 2.42, 40.54], [2.84, 5.51, 38.63], [2.14, 3.2, 37.65], [2.14, 7.06, 35.74], [1.42, 4.74, 34.77], [0.72, 6.28, 32.89], [7.08, 3.96, 31.93], [1.41, 4.68, 30.06], [0.71, 2.39, 29.04]], "largest_force_eV_per_A": 0.062}, "notes_on_the_results": {"warnings": ["The joined cell has rearranged, moving an atom of Mo in Zn₃Mo₂O₉ by 1.3 Å, and another search could end elsewhere.", "The crystals have begun to react or mix, and the values include that. These atoms have lost at least half of their shortest bonds to their own crystal, and are bonded to the other: 1 O of Zn₃Mo₂O₉ (from Mo to Nb).", "Alone, the slab of NbP has rearranged, moving an atom of Nb by 2.0 Å. Its bare levels are that slab's, and the work is measured against it.", "The new slab is one more start, and not a search of the face's reconstructions, and the second joined cell is one more placing. A lower joined cell would have a higher work, and could have another line-up and dipole. The comparison with measurements had each search's own bare slabs and joined cell, so it doesn't test a work that is found this way.", "The pairs of endings were ranked before this one was started again, and another could come first if it were too. The standard errors don't allow for that."]}, "run_times": ["structure search with the learned potential PET-MAD and D3 (134 atoms): 550 s on 16 vCPUs (AMD EPYC).", "r²SCAN+rVV10 potentials and edges of a bulk crystal in our DFT code (28 atoms): 9 s on 16 vCPUs (AMD EPYC).", "HSE06 band edges of a bulk crystal in our DFT code (28 atoms): 12 s on 60 vCPUs (AMD EPYC).", "r²SCAN+rVV10 relaxation of a slab in our DFT code, 7 runs (50 to 134 atoms): 53 to 430 s each on 16 vCPUs (Intel Xeon).", "r²SCAN+rVV10 single point of a slab in our DFT code, 7 runs (50 to 134 atoms): 29 to 628 s each on 16 vCPUs (Intel Xeon).", "r²SCAN+rVV10 single point of a slab in our DFT code, 2 runs (134 atoms): 128 to 160 s each on 32 vCPUs (AMD EPYC).", "r²SCAN+rVV10 single point of a slab in our DFT code (84 atoms): 123 s on 16 vCPUs (AMD EPYC).", "r²SCAN+rVV10 single point of a slab in our DFT code, 2 runs (50 atoms): 28 to 61 s each on 8 vCPUs (AMD EPYC, Intel Xeon).", "potentials and band edges of a bulk crystal in our DFT code, in r²SCAN+rVV10 (28 atoms): 12 s on 16 vCPUs (Intel Xeon).", "r²SCAN+rVV10 relaxation of a slab in our DFT code (50 atoms): 133 s on 8 vCPUs (AMD EPYC).", "search of a film's placings with the learned potential PET-MAD and D3 (134 atoms): 68 s on 16 vCPUs (Intel Xeon).", "r²SCAN+rVV10 relaxation of a slab in our DFT code (134 atoms): 280 s on 16 vCPUs (AMD EPYC).", "HSE06 band edges of Zn₃Mo₂O₉, at listed points and over the zone, in our DFT code (28 atoms): 29 s on 16 vCPUs (AMD EPYC)."]}